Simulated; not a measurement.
{"reaction": "VOCl3 + CO → VCl3 + CO2", "what": "Abstraction in the gas: CO takes O from V.", "about": "One reaction of two uncharged molecules in the gas. The first is a precursor for atomic layer or chemical vapour deposition, a fragment of one or the product of its earlier exchanges, and the other a co-reactant, etchant, by-product or radical that it may meet. Such reactions run where doses overlap, and are only analogues of those on a surface. The reaction was listed by rule, so the same pair may react faster in another way, and its molecules may never have been made. Each is taken as a monomer, though some, such as BH3 and many of Al's, dimerise. Formulas show which atoms are joined, and no multiple bonds.", "method": {"program": "PySCF 2.15.1, in Gaussian basis sets with density fitting. Elements beyond Kr have scalar-relativistic core potentials, and lighter ones no relativity.", "search": "The learned potential OrbMol-v2 searched each molecule's shapes, conformers and spins. It sought the path from random guesses with the bonds half made, and by drawing the free molecules together, and followed each saddle down on both sides. Isomers of one complex are taken to interconvert freely.", "structures": "The lowest few forms of each molecule and the lowest path's saddles were relaxed in ωB97X-D3(BJ), in def2-TZVP with def2-SVP on C and H. So were that path's intermediates, and the reactants' complex and the deepest one where the potential binds them by over 34 kJ/mol, in one whole spin. That functional also gave the harmonic vibrations (by finite differences), the dipoles, the Mayer bond orders and the Hirshfeld charges, whose free atoms are spherical, spin-restricted Hartree–Fock ones.", "energies": "Single points on those structures in def2-TZVPD, with no counterpoise correction. ωB97M-V is the main method, and each molecule has the spin that is lowest in it. Open shells are unrestricted, and so is a singlet saddle, pair's complex or molecule with a partly filled d shell, where ωB97X-D3(BJ) finds that lower. Those states were tested for stability only in that functional, from which the others start. The d⁰ molecules of Cr, Ru and Os were tested too, unless a doubt says otherwise, but are taken as open shells only where all four functionals prefer that by 8 kJ/mol or more, since exact exchange favours it. Other singlet molecules are restricted and untested. r²SCAN has no exact exchange, and usually puts barriers too low. Spin–orbit coupling is left out, but for the levels of free O, OH and halogen atoms, which are from separate first-order PBE0 runs in our DFT code.", "CCSD(T)": "On restricted Hartree–Fock orbitals with a frozen core, in def2-TZVPP, plus MP2's change on going to def2-QZVPP. It isn't extrapolated to a complete basis. Transition metals' outer s and p shells, and the d shells of Ga to Br and In to I, are correlated in these valence bases with no counterpoise correction, which overbinds their saddles and complexes (by up to 26 kJ/mol, or 39%, in a few tests in MP2).", "thermal_terms": "Ideal gases at 1 bar, of rigid rotors with unscaled harmonic vibrations, each in one conformer. The entropy of modes under about 100 cm⁻¹ is damped by Grimme's formula. All the methods share these terms.", "rates": "Transition-state theory from the free reactants over each saddle, with Eckart's tunnelling. That is in series with their meeting, as hard spheres 5 Å across, and with the products' parting, by detailed balance with such a meeting (or for a single product, with its falling apart at kT/h). They're forward rates, in the limit of high pressure, with any complex in a steady state. An error of 10 kJ/mol changes one eightfold at 300 °C. The shared entropies' error can be tenfold too, and isn't in the spread."}, "known_errors": ["Against measurements on small molecules, ωB97M-V missed three of our five marks. Its reaction enthalpies are off by 7 kJ/mol on average (8%) in 27 cases with no transition metal, which passed, and by 20 (24%) in 14 with one, which missed. Its 16 rates of abstraction are off threefold on average, which passed. Its 12 other rates are off twentyfold, and their changes between like cases by 106%, which missed. The worst are its only two of transition metals: Ti(NMe2)4 with NH3 is ten million times too slow, for no known reason, and Fe(CO)4 with H2, which changes spin, 20,000 times too fast. Its 20 activation energies are off by 7 kJ/mol (42%), which missed. In that order CCSD(T), which lacks that Ti case, is off by 6%, 16%, elevenfold, eightfold and 21%. Four more cases have no calculated rate. Nearly all the rates are of silanes and germanes, and none is of Mo, W, Ru, Rh or Ir, nor of an exchange between centres, a silylation, an addition to an oxo or a transfer of O.", "In 47 random cases with a rate, most of them small, a separate search from other random starts gave one over ten times higher in 1 (2%), by 300,000 times, and over ten times lower in 2.", "DFT refines only the potential's lowest saddle for a stage, unless that fails. "], "molecules": {"VOCl3": {"spin": "singlet", "reacting_bonds": ["V–O 1.53 Å, order 2.27"], "charges_e": ["V +0.45"], "dipole_D": 0.34, "symmetry_number": 3}, "CO": {"spin": "singlet", "dipole_D": 0.09, "symmetry_number": 1}, "VCl3": {"spin": "triplet", "other_spins_over_it_kJ_mol": {"singlet, as one determinant that mixes spins (⟨S²⟩ is 0.93 in ωB97M-V), so the pure spin's gap can be twice this": {"ωB97M-V": 39.8, "PW6B95-D3(BJ)": 39.0, "PBE0-D3(BJ)": 39.4, "r²SCAN-D4": 36.5}}, "charges_e": ["V +0.45"], "dipole_D": 0.45, "symmetry_number": 6}, "CO2": {"spin": "singlet", "reacting_bonds": ["C–O 1.16 Å, order 2.11"], "charges_e": ["C +0.35"], "dipole_D": 0.0, "symmetry_number": 2}}, "reaction_enthalpy_at_298_K_kJ_mol": {"ωB97M-V": -54.0, "PW6B95-D3(BJ)": -58.9, "PBE0-D3(BJ)": -64.0, "r²SCAN-D4": 12.2, "CCSD(T)": 34.6, "range": "98.6 kJ/mol, 220% of their mean size", "signs": "differ"}, "of_which_zero_point_kJ_mol": 5.1, "reaction_entropy_at_298_K_J_mol_K": 12.1, "ωB97M-V_reaction_free_energy_at_1_bar_kJ_mol": {"100 °C": -58.1, "200 °C": -58.6, "300 °C": -58.9, "400 °C": -59.0}, "paths": [{"whole_spin": "singlet", "tries": 216, "path": "The lowest found. A lower one may exist.", "stages": [{"saddle_between": "the reactants' complex and an intermediate with both the old and the new bonds, by descents in DFT", "imaginary_mode_cm-1": "873i", "enthalpy_over_the_free_reactants_at_298_K_kJ_mol": {"ωB97M-V": 150.8, "PW6B95-D3(BJ)": 132.4, "PBE0-D3(BJ)": 121.7, "r²SCAN-D4": 110.4, "range": "40.4 kJ/mol, 31% of their mean size", "signs": "agree"}, "of_which_zero_point_kJ_mol": -0.5, "entropy_at_298_K_J_mol_K": -127.2, "parting": ["V–O 1.67 Å, order 1.40"], "forming": ["C–O 1.70 Å, order 0.50"], "other_bonds_between_the_two": ["V–C 3.00 Å, order 0.13"], "charge_on_the_first_reactants_atoms_e": -0.1, "spin_on_them": -0.41, "structure_Å": "V 0.00 0.00 0.00; Cl 1.42 1.07 -1.16; Cl -1.61 -0.67 -1.22; Cl 0.97 -1.48 1.18; O -0.55 1.22 1.00; C -0.02 2.83 1.00; O -0.35 3.57 1.81"}]}, {"whole_spin": "triplet", "tries": 80, "path": "The lowest found, which DFT didn't confirm whole, so it has no rate. A lower one may exist.", "stages": [{"no_way_in": "The potential has a fall into the products' complex, but in ωB97X-D3(BJ) that starts 234 kJ/mol above the free reactants in their lowest states, so it says nothing of their barrier."}]}], "rates": {"whole_spin": "singlet", "°C": [100, 200, 300, 400], "log10_rate_constant_cm3_per_molecule_and_s": {"ωB97M-V": [-34.0, -29.6, -26.6, -24.5], "PW6B95-D3(BJ)": [-31.5, -27.5, -24.9, -23.1], "PBE0-D3(BJ)": [-30.0, -26.3, -24.0, -22.3], "r²SCAN-D4": [-28.4, -25.1, -22.9, -21.4], "range": [5.6, 4.5, 3.7, 3.1]}, "ωB97M-V_log10_chance_per_collision": [-24.7, -20.3, -17.4, -15.3], "ωB97M-V_limited_at_300_°C_by": "a saddle", "ωB97M-V_tunnelling_factor_at_the_highest_saddle": [1.7, 1.4, 1.2, 1.2]}, "doubts": ["Some of these results are doubtful; see the notes after them."], "notes_on_the_results": {"doubts": ["The singlet saddle mixes spins (⟨S²⟩ is 0.55 in ωB97M-V, for 0), so one determinant describes it poorly, and nothing was projected out.", "In DFT the singlet path stops at an intermediate, and the rest of the way wasn't followed, so a higher saddle may have been missed.", "The rate is the singlet path's, which the products in their lowest spins can reach only by a change of spin. That crossing wasn't calculated, and can make it far slower, unless they can first form in that spin at little cost."]}, "run_times": ["search over shapes, conformers and spins, with the learned potential OrbMol-v2, 4 runs (2 to 5 atoms): 13 to 16 s each on 4 vCPUs (AMD EPYC, Intel Xeon).", "ωB97X-D3(BJ) relaxations and vibrations, and single points in four functionals, in PySCF (5 atoms): 162 s on 8 vCPUs (AMD EPYC).", "ωB97X-D3(BJ) relaxations and vibrations, and single points in four functionals, in PySCF, 2 runs (2 to 3 atoms): 20 to 24 s each on 4 vCPUs (AMD EPYC).", "ωB97X-D3(BJ) relaxations and vibrations, and single points in four functionals, in PySCF (4 atoms): 1,055 s on 16 vCPUs (AMD EPYC).", "search for a reaction's path, with the learned potential OrbMol-v2, 3 runs (7 atoms): 121 to 288 s each on 16 vCPUs (AMD EPYC).", "ωB97X-D3(BJ) saddle search and vibrations, and single points in four functionals, in PySCF (7 atoms): 2,563 s on 8 vCPUs (AMD EPYC).", "ωB97X-D3(BJ) single points along a path, in PySCF (7 atoms): 2,034 s on 8 vCPUs (AMD EPYC).", "CCSD(T) in a triple-zeta basis, and MP2 in that and a quadruple-zeta one, in PySCF, 2 runs (4 to 5 atoms): 396 to 536 s each on 8 vCPUs (AMD EPYC).", "CCSD(T) in a triple-zeta basis, and MP2 in that and a quadruple-zeta one, in PySCF, 2 runs (2 to 3 atoms): 6 to 12 s each on 4 vCPUs (AMD EPYC)."]}